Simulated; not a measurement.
{"film": "amorphous In–Ga–Zn oxide (In:Ga:Zn = 3:1:2)", "defect": "an added N₂ molecule", "method": "Plane-wave PAW DFT in our DFT code, at the one k-point (¼, ¼, ¼) and at the film's own fixed lattice. r²SCAN found the structures, with the middle of a smooth cutoff at 330 eV in the searches and then at 540 eV. HSE06, DD-PBE0 and HISS are single points at those structures, at 510 eV. DD-PBE0 has 1/ε∞ = 0.26 of exact exchange, by the film's calculated ε∞, and HISS is a double range-separated hybrid. An even number of electrons was relaxed without spin, and then tested for a lower magnetic state in r²SCAN, but not in the hybrids. \"HSE06, relaxed\" is no single point, but has each structure converged again in HSE06. At each charge DFT relaxed starting structures about the site. Where a first round of those gave a form of the wanted sort, with an even number of electrons, a learned potential proposed more. The lowest form of that sort was taken, which needn't be the lowest in the cell. Where hops were searched, it then settled, step by step, into any lower minimum that it reaches with its charge kept, either over less than 0.2 eV or, if that minimum is no hop away, by a way no higher than its lowest hop. The film wasn't annealed about it. Only whole, neutral N₂ was searched. The first starts lay within about 3.5 Å of the chosen O, and were followed wherever they relaxed to. No dispersion correction was added, which would lower a molecule's energy in the film. Its turning and rattling are treated as harmonic vibrations, which is crude in a wide void. A formation energy counts from the free molecule at rest. A site that has no such form, as one that traps nothing, has no value. Two sites that lead to one form count once. Each quantity is over the sites that have it in all the methods shown, if there are at least four, and a method that lacks over a fifth of its sites isn't shown. Any groups are by the metals about the defect's anion, or for a level or a filling about the O that was taken out.", "film's_making": "The film is modelled by 7 cubic, periodic and stoichiometric cells of 168 atoms, with no surface and no hydrogen of their own. A learned potential cooled each from a melt, at 10 K/ps from 1,900 to 700 K, at no pressure. 1 more of this film's cells was dropped for beginning to crystallise. r²SCAN relaxed the cells to zero pressure, though a cube keeps a shear stress of about 1 GPa, and aged them: it put a vacancy (neutral, and +2) or a proton at each O, or a hydride beside each metal atom, relaxed, undid that and relaxed again, and kept any form that was over 0.04 eV lower with no O–O or metal–metal bond. A wider search can still find lower ones. A sputtered or ALD film isn't made so, and its structure may differ.", "known_errors": {"levels": "At 30 sites of ten such defects in three compositions, r²SCAN's search was repeated with up to twice the starts and other random shakes. Of their 55 forms, 51 kept their energy within 0.05 eV. The other four differed by 0.3 to 0.5 eV (20 to 35% of r²SCAN's mean gap), two each way, so a search can miss a lower form. In cells four times as large, relaxed again in r²SCAN at the lower cutoff and with no new search, 55 formation energies moved by 0.13 eV, and 39 levels by 0.12 (root mean squares; both about 9% of that gap). Those of charged added O, of two holes and of two trapped electrons moved by up to 0.5. At the same structures, 16 r²SCAN levels differed in VASP by 0.04 eV, and 47 formation energies by 0.08 (root mean squares; 3 and 6% of that gap)."}, "lab_check": {"levels": "No energy or level of this defect in an amorphous film was compared with a measurement, so those and their trends with composition are unchecked."}, "density_g/cm³": 6.19, "sites": "7 in 7 cells, each an O that was chosen beside its cell's widest void", "of_which_had_their_hops_searched,_and_so_could_settle_lower": 7, "mean_gap_eV": {"r²SCAN": 1.11, "HSE06": 2.19, "DD-PBE0": 2.98, "HISS": 3.1, "HSE06, relaxed": 2.24}, "the formation energy at charge 0, in eV": {"sites": 7, "most": {"r²SCAN": 1.92, "HSE06": 2.4, "DD-PBE0": 2.37, "HISS": 2.34, "HSE06, relaxed": 2.39}}}